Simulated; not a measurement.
{"what": "One Ar atom of 75 eV hits Si(100)-(2×1), with one F on each dimer atom, along the normal, as an ion from a plasma would", "aimed_at": "a point 0.1 Å from the highest Si atom", "series": "Other records change one of the energy, the projectile, the angle, the aim and the surface.", "method": "Born–Oppenheimer dynamics on r²SCAN forces from plane-wave PAW DFT in VASP, at a cutoff of 400 eV, with the PAW files Si_GW, H_GW, F_GW_new and Ar_GW, the Γ point, Gaussian smearing of 0.08 eV and no dipole correction. Our script moved the atoms by velocity Verlet, with a varying time step. The slab was relaxed in r²SCAN, to forces of 0.02 eV/Å, and starts at rest, with no thermal or zero-point motion. The Ar arrives as a neutral atom with 75 eV far from the surface, and stands for an ion that has been neutralised on its way in. The atoms at the slab's back are on weak springs, with friction and a mass of at least 16 daltons, so that they take up the shock as a deep solid would. Atoms over 6.1 Å to the side of the first contact have a weaker friction, which takes up what would have spread sideways, unless the projectile has touched them or they're off their sites. Spin-polarised states are tried as atoms come loose. They're also tried every 70 steps while a bond is broken. From 368 fs on, up to 32 more trials come every four steps while a recoil of B, C, N, O, S, Se, Mo or W that has been torn from its bonds has no moment, or has come back with a high spin (when a lower one is tried), and up to 20 of them every ten steps while a bond is broken and there's no spin. A torn recoil counts as loose. If a trial's state is lower, and the atom or group that gains the moment is loose, that gets the difference back as motion, having been pulled back by too high a state. Otherwise the difference is lost. Whatever comes clear of the slab is taken out of the cell, and its energy is corrected for the rest of its way by calculating it and the slab apart. The run ends 60 fs after the last atom had 1 eV or was on its way out, or at a limit of time or steps. It goes on for up to 510 fs after the hardest collision while a halogen, or a projectile heavier than He, is driven in and most of the energy is potential, since it may then rebound. If a bond has changed, an atom other than H is over 2 Å from its place, or the slab has gained or lost an atom, it's then relaxed with its back held, which is a sudden quench.", "surface": "The slab was cut from the bulk crystal, with 7 atomic layers and an H-capped back. The lowest 2 layers and their H are held. For this impact it was repeated sideways, to 2 times the area and thickened by 2.7 Å of its crystal. The cell is Si₁₄₄F₁₆H₃₂, over 236 Å², and 13.2 Å thick. Here only 64 atoms count as its back, and the rest are free.", "known_errors": "This is one trajectory, and no yield or mean. The first collision changes smoothly with the aim and the energy, but what leaves and what damage stays can change wholly with a shift of a few tenths of an Å, as a real surface's vibrations would bring. The surface is undamaged, where one under a plasma is soon disordered. The electrons stay in their ground state, so an ion's neutralisation energy and any heating of the electrons are left out. Along the part of its path that lies no more than 1 Å outside the slab, Lindhard and Scharff's formula puts the projectile's loss to them at 1.4 eV (2% of its energy), which is only a rough guide for so slow an atom. The usual cells' sizes and frictions were tested with the learned potential NEP89 and a ZBL repulsion, on 780 impacts of Ar at 25 to 75 eV on 13 surfaces, against cells of about 800 to 1,500 atoms, which for the amorphous ones were wider but no deeper. The projectile's fate was the same in 97%, and the energy that it kept differed by a mean 0.4% of the impact's. Where either cell lost an atom off its top, both lost as many in about 70%. The counts of broken bonds differed by 28% of their mean. This sort of impact hasn't been checked against measurements.", "depths": "Depths count down from the host's top, which is the highest atom of its own elements in the slab at rest, outside any loose molecule, and are negative above that. Bonds are judged by distance.", "first_atoms_near_the_line_of_flight_in_r²SCAN": [{"atom": "F", "depth_Å": -1.51, "off_the_line_by_Å": 0.59, "bonded_to": "1 Si", "its_shortest_bond_Å": 1.61, "Bader_charge_e": -0.84}, {"atom": "Si", "depth_Å": 0.0, "off_the_line_by_Å": 0.1, "bonded_to": "3 Si and 1 F", "its_shortest_bond_Å": 1.61, "Bader_charge_e": 0.87}, {"atom": "Si", "depth_Å": 1.2, "off_the_line_by_Å": 1.95, "bonded_to": "4 Si", "its_shortest_bond_Å": 2.35}, {"atom": "Si", "depth_Å": 4.0, "off_the_line_by_Å": 1.18, "bonded_to": "4 Si", "its_shortest_bond_Å": 2.34}], "outcome_in_r²SCAN": "The Ar is reflected, and keeps 1.52 eV (2.0% of its energy). Nothing else leaves within 557 fs. Once relaxed, atoms of the slab that have moved by over 1 Å: 11 Si and 5 F (the deepest began 5.3 Å beneath the host's top), of which 1 took a like atom's place. The furthest move is 11.54 Å. Bonds between its remaining atoms that are broken: 23 Si–Si and 2 Si–F. New ones: 25 Si–Si and 3 Si–F (1.64 to 2.77 Å).", "the_trajectory_in_r²SCAN": {"fs": 557, "steps": 272, "the_projectile's_greatest_depth_Å": 0.15, "its_closest_approaches_Å": {"F": 1.24, "Si": 1.66}, "falls_to_a_lower_electronic_state": ["0.29 eV at 50 fs", "0.05 eV at 371 fs"], "what_came_clear": [{"what": "Ar", "through": "the top", "clear_after_fs": 190, "kinetic_energy_far_away_eV": 1.52, "degrees_from_the_normal": 40, "turned_by_degrees": 140, "cost_of_the_rest_of_its_way_when_taken_out_eV": 0.05}], "greatest_kinetic_energy_of_one_of_the_slab's_atoms_eV": {"Si": {"in_the_trajectory": 21.3, "from_a_head-on_collision_of_two_free_atoms": 72.72}, "F": {"in_the_trajectory": 36.98, "from_a_head-on_collision_of_two_free_atoms": 65.53}}, "where_the_energy_is_at_the_end_eV": {"the_motion_of_all_that_left": 1.52, "the_motion_of_all_that_stayed": 10.79, "potential_energy": 30.31, "taken_up_by_friction": 31.97, "lost_in_changes_of_electronic_state": 0.34, "lost_by_the_total's_error": 0.07}, "some_steps": {"columns": ["fs", "the projectile's depth, Å", "its kinetic energy, eV", "its nearest atom, Å", "the slab's kinetic energy, eV", "the potential energy, eV"], "rows": [[0.7, -4.69, 75.01, "F 3.23", 0.0, -0.01], [4.1, -4.04, 74.87, "F 2.59", 0.0, 0.13], [7.5, -3.39, 73.08, "F 1.97", 0.02, 1.88], [11.1, -2.74, 61.49, "F 1.43", 1.3, 12.22], [14.3, -2.24, 43.09, "F 1.24", 10.02, 21.99], [15.2, -2.11, 38.83, "F 1.26", 14.72, 21.55], [20.1, -1.55, 29.27, "Si 1.79", 38.31, 7.36], [26.1, -1.01, 18.53, "Si 1.67", 44.18, 12.29], [48.2, -0.18, 2.85, "Si 2.30", 55.24, 16.89], [110.4, -0.2, 1.04, "Si 2.98", 28.27, 41.33], [135.6, -0.71, 1.55, "F 3.32", 20.0, 46.57], [180.8, -1.68, 1.58, "F 3.72", 15.65, 45.48], [222.0, null, null, null, 17.14, 40.64], [557.1, null, null, null, 10.79, 30.31]]}}, "the_hardest_collision": {"about": "The step with the greatest force on the projectile, before anything had left. Its potential energy counts from the slab at rest and the projectile far away, and is a single point in each method on r²SCAN's structures. ", "fs": 14.3, "depth_Å": -2.24, "nearest_atom": "F", "distance_Å": 1.24, "r²SCAN_force_eV_per_Å": 54.0, "the_projectile's_kinetic_energy_eV": 43.09, "potential_energy_eV": {"r²SCAN": 21.99, "r²SCAN+rVV10": 21.84, "PBEsol": 20.97, "RPBE": 22.22}, "the_methods'_spread": "1.25 eV, which is 2% of the impact's energy"}, "afterwards": {"about": "The slab was relaxed in r²SCAN to forces of 0.05 eV/Å, which can leave a few tenths of an eV of strain. The lasting energy is that of this slab, and of each atom or group that was taken out, relaxed and at rest, over the untouched slab's and the free projectile's. The other methods' are single points on r²SCAN's structures. One k-point couples the damage to its periodic images, so each method's value includes +1.69 eV, by which a shifted 2×2 mesh changes r²SCAN's on the same structures.", "lasting_energy_eV (negative is downhill)": {"r²SCAN": 17.52, "r²SCAN+rVV10": 17.25, "PBEsol": 14.57, "RPBE": 16.33}, "methods_on_its_sign": "they agree", "starting_places_with_no_like_atom_within_1_Å": "10 Si and 5 F", "the_furthest_moves_of_over_1_Å": ["F from -0.48 0.35 1.51 to -7.38 8.64 -2.58", "Si from 1.62 -1.74 0.00 to 4.53 -4.77 -3.34", "Si from -0.09 -0.03 0.00 to -0.98 2.17 -3.73", "Si from -4.67 4.54 -4.00 to -0.96 6.01 -5.28", "F from 1.99 -2.12 1.52 to 4.91 -4.17 -0.11", "Si from -3.82 3.69 0.00 to -1.01 2.31 -0.36", "Si from -1.95 1.83 -3.85 to -4.18 3.11 -3.24", "Si from -0.57 5.88 -5.28 to -0.84 4.49 -3.45", "F from -3.45 3.31 1.52 to -1.67 2.08 1.09", "Si from -1.90 -0.95 -1.20 to -1.44 0.73 -1.99"]}, "starting_structure": {"about": "36 atoms at and beneath the first contact, relaxed in r²SCAN. All places are in Cartesian Å, with x and y from the aim, and z from the host's top. The line of flight crosses x = y = 0 at z = 0.00.", "cell": [[10.872, 10.872, 0.0], [-10.872, 10.872, 0.0], [0.0, 0.0, 27.2]], "r²SCAN_gap_on_these_k-points_eV": 1.16, "atoms": ["F 1.99 -2.12 1.52", "F 4.71 0.59 1.52", "F -3.45 3.31 1.52", "F -0.73 -4.84 1.52", "F -0.48 0.35 1.51", "F 2.24 3.06 1.51", "F -3.20 -2.37 1.51", "Si -0.09 -0.03 0.00", "Si 1.62 -1.74 0.00", "Si 2.62 2.68 0.00", "Si -2.81 -2.75 0.00", "Si 4.33 0.97 0.00", "Si -1.10 -4.46 0.00", "Si -3.82 3.69 0.00", "Si 3.42 -0.83 -1.19", "Si -2.01 4.60 -1.19", "Si -4.73 1.88 -1.19", "Si 0.82 1.77 -1.20", "Si -1.90 -0.95 -1.20", "Si 0.71 -3.55 -1.20", "Si 3.54 4.49 -1.20", "Si -4.62 -3.66 -1.20", "Si -0.60 3.19 -2.46", "Si -3.31 0.47 -2.46", "Si 4.84 -2.25 -2.46", "Si 2.12 -4.97 -2.46", "Si 2.12 0.47 -2.67", "Si -0.59 -2.25 -2.67", "Si -1.95 1.83 -3.85", "Si 0.77 4.54 -3.85", "Si -4.67 -0.89 -3.85", "Si 0.77 -0.89 -4.00", "Si 3.48 1.83 -4.00", "Si -1.95 -3.61 -4.00", "Si -0.62 0.49 -5.28", "Si 2.15 -2.28 -5.28"]}, "run_times": ["r²SCAN relaxation in VASP (192 atoms): 1,748 s on 32 vCPUs (AMD EPYC).", "single points of a free atom or molecule in VASP, in several spin states (r²SCAN) (1 atoms): 32 s on 16 vCPUs (AMD EPYC).", "a leg of a r²SCAN trajectory in VASP, 14 runs (193 atoms): 1,846 to 8,847 s each on 32 vCPUs (AMD EPYC, Intel Xeon).", "single points in VASP (r²SCAN, r²SCAN+rVV10, PBEsol, RPBE), 3 runs (192 to 193 atoms): 603 to 1,278 s each on 32 vCPUs (AMD EPYC, Intel Xeon).", "single points of a free atom or molecule in VASP, in several spin states (r²SCAN, r²SCAN+rVV10, PBEsol, RPBE) (1 atoms): 54 s on 16 vCPUs (AMD EPYC).", "r²SCAN relaxation in VASP, after an impact (192 atoms): 15,430 s on 32 vCPUs (AMD EPYC).", "single point in VASP (r²SCAN), 2 runs (192 atoms): 1,005 to 2,519 s each on 32 vCPUs (AMD EPYC).", "r²SCAN single point in VASP, with Bader's charges by critic2 (192 atoms): 302 s on 32 vCPUs (Intel Xeon)."]}